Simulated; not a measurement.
{"formula": "YPd6Sn4", "space_group": "P-6m2", "property": "plasma frequency and Fermi velocity", "method": {"name": "r²SCAN", "program": "The DFT code and BoltzTraP2 26.3.1", "known_error": "In our tests on 28 metals, its plasma frequencies missed the measured ones by 13% in the median and were mostly too high, most of all in the magnets Fe and FeSn, at 1.7 and 2.6 times the measured."}, "notes": ["BoltzTraP2 interpolated the bands from 3648 irreducible k-points. The sums over the Fermi surface are at 300 K, without spin–orbit coupling. The plasma frequency is Drude's, unscreened. All electrons are taken to have one mean free path λ, which isn't calculated. Correlations that make electrons heavier are left out."], "structure": {"cell": {"a": 7.672, "c": 4.113}, "sites": [["Y", "1a", 0, 0, 0], ["Pd", "3j", 0.5368, 0.4632, 0], ["Pd", "3k", 0.2014, 0.7986, 0.5], ["Sn", "1c", "1/3", "2/3", 0], ["Sn", "3k", 0.8101, 0.1899, 0.5]], "relaxed_in": "r²SCAN", "starting_structure": "a guess, made by putting other elements into a known structure and scaling its cell"}, "values": {"plasma_frequency_eV": 3.36, "rms_fermi_velocity_1e5_m_per_s": 3.88, "resistivity_times_mean_free_path_1e-16_ohm_m2": 19.3, "lowest_plasma_frequency_eV": 3.24, "highest_plasma_frequency_eV": 3.59, "resistivity_times_mean_free_path_along_best_axis_1e-16_ohm_m2": 16.3, "resistivity_times_mean_free_path_along_worst_axis_1e-16_ohm_m2": 21.2}, "ground_state": {"method": "r²SCAN", "program": "dft", "energy_above_hull_meV_per_atom": 45, "magnetic_order": "none"}, "notes_on_the_results": {"notes": ["The plasma frequency is 3.24 eV in the ab plane and 3.59 along c, with a root mean square of 3.36. On their own k-mesh, these sums have 0.55 states per eV and atom at the Fermi level.", "The resistivity times λ is 21.2 × 10⁻¹⁶ Ω m² in the ab plane and 16.3 along c, with a harmonic mean of 19.3."]}, "run_times": {"this_property": ["r²SCAN single point with band energies (11 atoms, 250 k-points, bands at 42 k-points): 37 s on 4 vCPUs (Intel Xeon).", "r²SCAN single point with band energies, 14 runs (11 atoms, 250 k-points): from 16 s (bands at 108 k-points) to 49 s (bands at 912 k-points) on 16 vCPUs (AMD EPYC), summing to 8.2 min.", "BoltzTraP2, band interpolation and Boltzmann transport, 5 runs (11 atoms, 6 bands): from 5 s (228 irreducible k-points) to 23 s (1,403 irreducible k-points) on 4 vCPUs (Intel Xeon), summing to 47 s.", "BoltzTraP2, band interpolation and Boltzmann transport (11 atoms, 6 bands, 3,648 irreducible k-points): 82 s on 32 vCPUs (AMD EPYC).", "Together these used 3.0 vCPU-hours."]}}